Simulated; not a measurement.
{"series": "Thermal ALD on ZrSi₂(021) with SiCl4 and then H2", "what_changes": "the metal's precursor", "about": "These values are gathered from the members' own records, and the series may have further members that aren't given here. A pair of members is compared in the methods that have both. The methods disagree on it if two put it in opposite orders, each by more than any stated margin, and it's otherwise too close to tell if one is within that margin. Signs are counted likewise. A percentage is null where the mean size is within the margin. Agreement between methods doesn't show that they're right.", "quantities": [{"quantity": "the lowest temperature at which the film grows, limited or not, in K", "methods_and_checks": ["Our own mean-field simulations of thermal ALD on one face of the film, every 25 °C from 50 to 650 °C, with rate constants from plane-wave DFT: rev-vdW-DF2's structures and vibrations, and each functional's single points. Doses are 10 Pa of the precursor for 2 s and 100 Pa of each co-reactant for 10 s. optB88-vdW is close kin to rev-vdW-DF2, and RPBE has no dispersion, which can give a molecule a false barrier to landing. The model has only the film's own surface and buries free carbon only where a quantity says so, so it can miss the decomposition that ends a real window. It assumes that by-products never return, so that an uphill cycle can run, that a dose of Si or B limits itself, and that just one layer of a compound film can react in a cycle, and mixes freely. It also assumes that H and a co-reactant's own species don't crowd the precursor's, though in DFT's layers they do. Many windows rest on that, so a note gives rev-vdW-DF2's value with shared crowding where it differs. Each cycle has its own list of steps, whose choice can change a carbon-bearing precursor's growth hundreds of times, and decide whether there is any. A full layer can jam, since a step's products need their whole size in it, which can give a false lack of growth. Growth can be very sensitive to those sizes: making one residue 7% smaller cut one cycle's a hundredfold, and giving fragments that differ only in H their own sizes, in place of one, moved some onsets by over 200 K, in several functionals alike. Growth counts as the film's where it's near its composition, the precursor doesn't go on depositing with its residues, and no one foreign solid stays favoured, with over one atom a nm² of its foreign elements on the face, through all the doses (in unlimited growth, the precursor's) of the last cycle, or of most of the last ones where they swing. One usually is after some dose, so a real film may be impure. Growth doesn't count as self-limited where a longer dose of the precursor, or of a co-reactant with Al or Zn, was found to raise the deposit steeply, to several layers. All four functionals put every checked deposition from a halide, a carbonyl or RuO4 too far uphill, by about half of its enthalpy's mean size, so a lack of growth, or etching, may be false even where they agree. This model missed our pass mark against published processes (70% of each outcome right, and temperatures within 50 K, better than guessing their median and 75% in order). So did an earlier version, whose cases guided its changes. It ran at its own doses, on flat faces, and is fitted to no case, but wasn't built blind to any. Growth counted, self-limited or not, at any temperature that the paper tried, unless one foreign solid stayed favoured. The figures are rev-vdW-DF2's. Its new cases are too few for a pass. Of 6 processes that grew the metal, it grew it in 3, but all of those are just old cases with one more dose. In 6 that grew an oxide or a nitride, it grew no metal, but nothing else either. For 7 precursors, its temperatures of decomposition were a mean 219 K from the published ones (42% of the absolute temperature; +162 K with its sign), or 120 K (23%; +40 K) if their carbon can become graphite, against 85 K for guessing their median. Many of the published ones are only upper bounds, and one is disputed. On the old cases, which are no test of the changes, it grew the metal in 19 of the 24 that did (RPBE in 4, and rev-vdW-DF2 in 2 if every adsorbate crowds every other), and wrongly in 3 of the 11 that didn't. It was off by 78 K (16%; +58 K) in 18 lowest reported temperatures of growth, against 47 K for guessing, and by 267 K (50%; +255 K) in 8 of decomposition, or 126 K (24%; +37 K) with graphite, against 86 K. Temperatures outside 50 to 650 °C count as those ends, and without graphite 9 of the 15 precursors didn't decompose below 650 °C. Most of the processes that grew the metal burn the ligands of Ru, Rh or Ir, and none confirms the model's growth from a chloride, or of a silicide or an aluminide. The model also missed our pass mark on published processes for Co, Cu, Ni, Pt, W and four nitrides, with no silicide or aluminide among them. They were listed beforehand, but the model was then changed after runs on closely related cycles, and a few weren't calculated. In rev-vdW-DF2 it grew the metal in 13 of 15 that did (7 if every adsorbate crowds every other, and 4 in RPBE), though two of those were only a Cu precursor's own decomposition. The count stayed at 13 until more of nitrogen's steps were added, which made it 14, but that came after these results had been seen, so the gain is no test. It grew the metal in just 2 of 12 more that had been set aside as poorer tests. It grew a conducting nitride in 2 of 10 that did, and only from 450 °C. Of 28 that gave an oxide, another nitride or nothing, it wrongly grew the conductor in 11 (4 with that crowding), and nothing in 14. With O₂ or O₃ as the only co-reactant, all 12 processes of Co, Cu, Ni and W really gave oxides, but it gave the metal in 7. It was off by a mean 122 K (23% of the absolute temperature; +89 K with its sign) in 11 lowest reported temperatures of growth, most of all on the nitrides, against 79 K for guessing their median. In 11 temperatures of decomposition, many only bounds and none on Cu or Ni, it was off by 264 K (51%; +264 K), or 135 K (26%; +84 K) with graphite, against 66 K. Those figures count as 650 °C the 2 that didn't grow below that, and the 7 that didn't decompose (1 with graphite)."], "members": [{"member": "Zr(CH3)2Cp2", "note": "None up to 923 K in rev-vdW-DF2, r²SCAN+rVV10, optB88-vdW and RPBE. The cycles already deposit from 873 K in rev-vdW-DF2 (solid C) and 873 K in optB88-vdW (solid SiC), and only the favouring of that solid keeps this from counting. How much of it would form wasn't calculated. The precursor's carbon has no sink in the model's main runs, so any that stays shuts the face, and limits the growth by assumption. A lack of deposition by the precursor alone, or a window's upper end, is therefore no sign that it's stable. In the other limit, if its carbon can also become graphite with no barrier, which may be too easy, the precursor alone first goes on depositing at 500 °C in rev-vdW-DF2. Only bare C atoms and chains become graphite, so any other fragments can jam the face, and delay that by over 100 K. "}, {"member": "Zr(CH3O)(MeCp)2(CH3)", "note": "None up to 923 K in rev-vdW-DF2, r²SCAN+rVV10, optB88-vdW and RPBE. The cycles already deposit from 873 K in rev-vdW-DF2 (solid C), 923 K in r²SCAN+rVV10 (solid ZrO2) and 873 K in optB88-vdW (solid ZrO2), and only the favouring of that solid keeps this from counting. How much of it would form wasn't calculated. The precursor's carbon has no sink in the model's main runs, so any that stays shuts the face, and limits the growth by assumption. A lack of deposition by the precursor alone, or a window's upper end, is therefore no sign that it's stable. In the other limit, if its carbon can also become graphite with no barrier, which may be too easy, the precursor alone first goes on depositing at 500 °C in rev-vdW-DF2. Only bare C atoms and chains become graphite, so any other fragments can jam the face, and delay that by over 100 K. "}, {"member": "Zr(N(CH3)2)3Cp", "note": "None up to 923 K in rev-vdW-DF2, r²SCAN+rVV10, optB88-vdW and RPBE. The precursor's carbon has no sink in the model's main runs, so any that stays shuts the face, and limits the growth by assumption. A lack of deposition by the precursor alone, or a window's upper end, is therefore no sign that it's stable. In the other limit, if its carbon can also become graphite with no barrier, which may be too easy, the precursor alone still stops up to 650 °C in rev-vdW-DF2. Other residues, or fragments that don't reach bare C, can still shut the face, so that is no sign of stability either."}, {"member": "Zr(N(CH3)2)4", "note": "None up to 923 K in rev-vdW-DF2, r²SCAN+rVV10, optB88-vdW and RPBE. Any metal from the precursor by itself grows at this compound face's rates, though it would soon cover the face, so such growth may be false. The precursor's carbon has no sink in the model's main runs, so any that stays shuts the face, and limits the growth by assumption. A lack of deposition by the precursor alone, or a window's upper end, is therefore no sign that it's stable. In the other limit, if its carbon can also become graphite with no barrier, which may be too easy, the precursor alone first goes on depositing at 225 °C in rev-vdW-DF2. Only bare C atoms and chains become graphite, so any other fragments can jam the face, and delay that by over 100 K. Growth counts as self-limited at 325 to 350 and 450 °C in rev-vdW-DF2; 400 to 450 and 525 to 575 °C in r²SCAN+rVV10; 475 to 500 °C in optB88-vdW, though it's unlimited at a lower temperature. Only thresholds tell the two apart, so it may still rise in step with the dose. Near or below the simulated amounts of N*, DFT's layers rebuild the face or react, so their saturation is unsure, and a real face may go on reacting."}, {"member": "ZrBr4", "note": "None up to 923 K in rev-vdW-DF2, r²SCAN+rVV10, optB88-vdW and RPBE."}, {"member": "ZrCl4", "note": "None up to 923 K in RPBE. With shared crowding, none. ", "rev-vdW-DF2": 723.0, "r²SCAN+rVV10": 773.0, "optB88-vdW": 723.0}, {"member": "ZrCp2Cl2", "note": "None up to 923 K in rev-vdW-DF2, r²SCAN+rVV10, optB88-vdW and RPBE. The cycles already deposit from 773 K in r²SCAN+rVV10 (solid SiC) and 898 K in optB88-vdW (solid SiC), and only the favouring of that solid keeps this from counting. How much of it would form wasn't calculated. The precursor's carbon has no sink in the model's main runs, so any that stays shuts the face, and limits the growth by assumption. A lack of deposition by the precursor alone, or a window's upper end, is therefore no sign that it's stable. In the other limit, if its carbon can also become graphite with no barrier, which may be too easy, the precursor alone first goes on depositing at 400 °C in rev-vdW-DF2. Only bare C atoms and chains become graphite, so any other fragments can jam the face, and delay that by over 100 K."}, {"member": "ZrCpCl3", "note": "None up to 923 K in rev-vdW-DF2, r²SCAN+rVV10, optB88-vdW and RPBE. The precursor's carbon has no sink in the model's main runs, so any that stays shuts the face, and limits the growth by assumption. A lack of deposition by the precursor alone, or a window's upper end, is therefore no sign that it's stable. In the other limit, if its carbon can also become graphite with no barrier, which may be too easy, the precursor alone first goes on depositing at 450 °C in rev-vdW-DF2. Only bare C atoms and chains become graphite, so any other fragments can jam the face, and delay that by over 100 K. "}, {"member": "ZrF4", "note": "None up to 923 K in rev-vdW-DF2, r²SCAN+rVV10, optB88-vdW and RPBE. In rev-vdW-DF2 ZrF4's dose is over 10,000 times its vapour pressure at 50 to 225 °C, so it would probably just condense there. The model doesn't let it, so any growth there may be false."}, {"member": "ZrI4", "note": "None up to 923 K in r²SCAN+rVV10 and RPBE. With shared crowding, 923 K. ", "rev-vdW-DF2": 848.0, "optB88-vdW": 898.0}], "agreement": {"margin": 25.0, "all methods": {"on_each_member's_sign": {"agree": 2, "disagree": 0}, "on_each_pair's_order": {"agree": 1, "disagree": 0}}, "optB88-vdW against rev-vdW-DF2": {"on_each_member's_sign": {"agree": 2, "disagree": 0}, "on_each_pair's_order": {"agree": 1, "disagree": 0}, "mean_difference": 25.0, "mean_absolute_difference_as_percent_of_the_mean_size": 3.2, "mean_absolute_difference_in_changes_between_members_as_percent_of_their_mean_size": 40.0}}}, {"quantity": "the lowest temperature at which one dose of the precursor by itself leaves a C atom a nm² in broken ligands, in K", "methods_and_checks": ["Our own mean-field simulations of thermal ALD on one face of the film, every 25 °C from 50 to 650 °C, with rate constants from plane-wave DFT: rev-vdW-DF2's structures and vibrations, and each functional's single points. Doses are 10 Pa of the precursor for 2 s and 100 Pa of each co-reactant for 10 s. optB88-vdW is close kin to rev-vdW-DF2, and RPBE has no dispersion, which can give a molecule a false barrier to landing. The model has only the film's own surface and buries free carbon only where a quantity says so, so it can miss the decomposition that ends a real window. It assumes that by-products never return, so that an uphill cycle can run, that a dose of Si or B limits itself, and that just one layer of a compound film can react in a cycle, and mixes freely. It also assumes that H and a co-reactant's own species don't crowd the precursor's, though in DFT's layers they do. Many windows rest on that, so a note gives rev-vdW-DF2's value with shared crowding where it differs. Each cycle has its own list of steps, whose choice can change a carbon-bearing precursor's growth hundreds of times, and decide whether there is any. A full layer can jam, since a step's products need their whole size in it, which can give a false lack of growth. Growth can be very sensitive to those sizes: making one residue 7% smaller cut one cycle's a hundredfold, and giving fragments that differ only in H their own sizes, in place of one, moved some onsets by over 200 K, in several functionals alike. Growth counts as the film's where it's near its composition, the precursor doesn't go on depositing with its residues, and no one foreign solid stays favoured, with over one atom a nm² of its foreign elements on the face, through all the doses (in unlimited growth, the precursor's) of the last cycle, or of most of the last ones where they swing. One usually is after some dose, so a real film may be impure. Growth doesn't count as self-limited where a longer dose of the precursor, or of a co-reactant with Al or Zn, was found to raise the deposit steeply, to several layers. All four functionals put every checked deposition from a halide, a carbonyl or RuO4 too far uphill, by about half of its enthalpy's mean size, so a lack of growth, or etching, may be false even where they agree. This model missed our pass mark against published processes (70% of each outcome right, and temperatures within 50 K, better than guessing their median and 75% in order). So did an earlier version, whose cases guided its changes. It ran at its own doses, on flat faces, and is fitted to no case, but wasn't built blind to any. Growth counted, self-limited or not, at any temperature that the paper tried, unless one foreign solid stayed favoured. The figures are rev-vdW-DF2's. Its new cases are too few for a pass. Of 6 processes that grew the metal, it grew it in 3, but all of those are just old cases with one more dose. In 6 that grew an oxide or a nitride, it grew no metal, but nothing else either. For 7 precursors, its temperatures of decomposition were a mean 219 K from the published ones (42% of the absolute temperature; +162 K with its sign), or 120 K (23%; +40 K) if their carbon can become graphite, against 85 K for guessing their median. Many of the published ones are only upper bounds, and one is disputed. On the old cases, which are no test of the changes, it grew the metal in 19 of the 24 that did (RPBE in 4, and rev-vdW-DF2 in 2 if every adsorbate crowds every other), and wrongly in 3 of the 11 that didn't. It was off by 78 K (16%; +58 K) in 18 lowest reported temperatures of growth, against 47 K for guessing, and by 267 K (50%; +255 K) in 8 of decomposition, or 126 K (24%; +37 K) with graphite, against 86 K. Temperatures outside 50 to 650 °C count as those ends, and without graphite 9 of the 15 precursors didn't decompose below 650 °C. Most of the processes that grew the metal burn the ligands of Ru, Rh or Ir, and none confirms the model's growth from a chloride, or of a silicide or an aluminide. The model also missed our pass mark on published processes for Co, Cu, Ni, Pt, W and four nitrides, with no silicide or aluminide among them. They were listed beforehand, but the model was then changed after runs on closely related cycles, and a few weren't calculated. In rev-vdW-DF2 it grew the metal in 13 of 15 that did (7 if every adsorbate crowds every other, and 4 in RPBE), though two of those were only a Cu precursor's own decomposition. The count stayed at 13 until more of nitrogen's steps were added, which made it 14, but that came after these results had been seen, so the gain is no test. It grew the metal in just 2 of 12 more that had been set aside as poorer tests. It grew a conducting nitride in 2 of 10 that did, and only from 450 °C. Of 28 that gave an oxide, another nitride or nothing, it wrongly grew the conductor in 11 (4 with that crowding), and nothing in 14. With O₂ or O₃ as the only co-reactant, all 12 processes of Co, Cu, Ni and W really gave oxides, but it gave the metal in 7. It was off by a mean 122 K (23% of the absolute temperature; +89 K with its sign) in 11 lowest reported temperatures of growth, most of all on the nitrides, against 79 K for guessing their median. In 11 temperatures of decomposition, many only bounds and none on Cu or Ni, it was off by 264 K (51%; +264 K), or 135 K (26%; +84 K) with graphite, against 66 K. Those figures count as 650 °C the 2 that didn't grow below that, and the 7 that didn't decompose (1 with graphite)."], "members": [{"member": "Zr(CH3)2Cp2", "note": "None up to 923 K in RPBE. Perhaps lower in rev-vdW-DF2, r²SCAN+rVV10 and optB88-vdW. The precursor's carbon has no sink in the model's main runs, so any that stays shuts the face, and limits the growth by assumption. A lack of deposition by the precursor alone, or a window's upper end, is therefore no sign that it's stable. In the other limit, if its carbon can also become graphite with no barrier, which may be too easy, the precursor alone first goes on depositing at 500 °C in rev-vdW-DF2. Only bare C atoms and chains become graphite, so any other fragments can jam the face, and delay that by over 100 K.", "rev-vdW-DF2": 323.0, "r²SCAN+rVV10": 323.0, "optB88-vdW": 323.0}, {"member": "Zr(CH3O)(MeCp)2(CH3)", "note": "None up to 923 K in RPBE. Perhaps lower in rev-vdW-DF2, r²SCAN+rVV10 and optB88-vdW. With shared crowding, 398 K. The precursor's carbon has no sink in the model's main runs, so any that stays shuts the face, and limits the growth by assumption. A lack of deposition by the precursor alone, or a window's upper end, is therefore no sign that it's stable. In the other limit, if its carbon can also become graphite with no barrier, which may be too easy, the precursor alone first goes on depositing at 500 °C in rev-vdW-DF2. Only bare C atoms and chains become graphite, so any other fragments can jam the face, and delay that by over 100 K.", "rev-vdW-DF2": 323.0, "r²SCAN+rVV10": 323.0, "optB88-vdW": 323.0}, {"member": "Zr(N(CH3)2)3Cp", "note": "None up to 923 K in RPBE. Perhaps lower in rev-vdW-DF2. With shared crowding, 373 K. The precursor's carbon has no sink in the model's main runs, so any that stays shuts the face, and limits the growth by assumption. A lack of deposition by the precursor alone, or a window's upper end, is therefore no sign that it's stable. In the other limit, if its carbon can also become graphite with no barrier, which may be too easy, the precursor alone still stops up to 650 °C in rev-vdW-DF2. Other residues, or fragments that don't reach bare C, can still shut the face, so that is no sign of stability either.", "rev-vdW-DF2": 323.0, "r²SCAN+rVV10": 348.0, "optB88-vdW": 348.0}, {"member": "Zr(N(CH3)2)4", "note": "None up to 923 K in RPBE. Perhaps lower in rev-vdW-DF2, r²SCAN+rVV10 and optB88-vdW. Any metal from the precursor by itself grows at this compound face's rates, though it would soon cover the face, so such growth may be false. The precursor's carbon has no sink in the model's main runs, so any that stays shuts the face, and limits the growth by assumption. A lack of deposition by the precursor alone, or a window's upper end, is therefore no sign that it's stable. In the other limit, if its carbon can also become graphite with no barrier, which may be too easy, the precursor alone first goes on depositing at 225 °C in rev-vdW-DF2. Only bare C atoms and chains become graphite, so any other fragments can jam the face, and delay that by over 100 K. Near or below the simulated amounts of N*, DFT's layers rebuild the face or react, so their saturation is unsure, and a real face may go on reacting.", "rev-vdW-DF2": 323.0, "r²SCAN+rVV10": 323.0, "optB88-vdW": 323.0}, {"member": "ZrCp2Cl2", "note": "None up to 923 K in RPBE. Perhaps lower in rev-vdW-DF2, r²SCAN+rVV10 and optB88-vdW. The precursor's carbon has no sink in the model's main runs, so any that stays shuts the face, and limits the growth by assumption. A lack of deposition by the precursor alone, or a window's upper end, is therefore no sign that it's stable. In the other limit, if its carbon can also become graphite with no barrier, which may be too easy, the precursor alone first goes on depositing at 400 °C in rev-vdW-DF2. Only bare C atoms and chains become graphite, so any other fragments can jam the face, and delay that by over 100 K.", "rev-vdW-DF2": 323.0, "r²SCAN+rVV10": 323.0, "optB88-vdW": 323.0}, {"member": "ZrCpCl3", "note": "None up to 923 K in RPBE. With shared crowding, 648 K. The precursor's carbon has no sink in the model's main runs, so any that stays shuts the face, and limits the growth by assumption. A lack of deposition by the precursor alone, or a window's upper end, is therefore no sign that it's stable. In the other limit, if its carbon can also become graphite with no barrier, which may be too easy, the precursor alone first goes on depositing at 450 °C in rev-vdW-DF2. Only bare C atoms and chains become graphite, so any other fragments can jam the face, and delay that by over 100 K.", "rev-vdW-DF2": 623.0, "r²SCAN+rVV10": 673.0, "optB88-vdW": 623.0}], "agreement": {"margin": 25.0, "all methods": {"on_each_member's_sign": {"agree": 6, "disagree": 0}, "on_each_pair's_order": {"agree": 5, "disagree": 0, "too_close_to_tell": 10}}, "r²SCAN+rVV10 against rev-vdW-DF2": {"on_each_member's_sign": {"agree": 6, "disagree": 0}, "on_each_pair's_order": {"agree": 5, "disagree": 0, "too_close_to_tell": 10}, "mean_difference": 12.5, "mean_absolute_difference_as_percent_of_the_mean_size": 3.4, "mean_absolute_difference_in_changes_between_members_as_percent_of_their_mean_size": 21.7}, "optB88-vdW against rev-vdW-DF2": {"on_each_member's_sign": {"agree": 6, "disagree": 0}, "on_each_pair's_order": {"agree": 5, "disagree": 0, "too_close_to_tell": 10}, "mean_difference": 4.17, "mean_absolute_difference_as_percent_of_the_mean_size": 1.1, "mean_absolute_difference_in_changes_between_members_as_percent_of_their_mean_size": 8.3}}}, {"quantity": "the lowest temperature at which the precursor by itself goes on depositing if its carbon can also become graphite with no barrier, in K", "methods_and_checks": ["Our own mean-field simulations of thermal ALD on one face of the film, every 25 °C from 50 to 650 °C, with rate constants from plane-wave DFT: rev-vdW-DF2's structures and vibrations, and each functional's single points. Doses are 10 Pa of the precursor for 2 s and 100 Pa of each co-reactant for 10 s. optB88-vdW is close kin to rev-vdW-DF2, and RPBE has no dispersion, which can give a molecule a false barrier to landing. The model has only the film's own surface and buries free carbon only where a quantity says so, so it can miss the decomposition that ends a real window. It assumes that by-products never return, so that an uphill cycle can run, that a dose of Si or B limits itself, and that just one layer of a compound film can react in a cycle, and mixes freely. It also assumes that H and a co-reactant's own species don't crowd the precursor's, though in DFT's layers they do. Many windows rest on that, so a note gives rev-vdW-DF2's value with shared crowding where it differs. Each cycle has its own list of steps, whose choice can change a carbon-bearing precursor's growth hundreds of times, and decide whether there is any. A full layer can jam, since a step's products need their whole size in it, which can give a false lack of growth. Growth can be very sensitive to those sizes: making one residue 7% smaller cut one cycle's a hundredfold, and giving fragments that differ only in H their own sizes, in place of one, moved some onsets by over 200 K, in several functionals alike. Growth counts as the film's where it's near its composition, the precursor doesn't go on depositing with its residues, and no one foreign solid stays favoured, with over one atom a nm² of its foreign elements on the face, through all the doses (in unlimited growth, the precursor's) of the last cycle, or of most of the last ones where they swing. One usually is after some dose, so a real film may be impure. Growth doesn't count as self-limited where a longer dose of the precursor, or of a co-reactant with Al or Zn, was found to raise the deposit steeply, to several layers. All four functionals put every checked deposition from a halide, a carbonyl or RuO4 too far uphill, by about half of its enthalpy's mean size, so a lack of growth, or etching, may be false even where they agree. This model missed our pass mark against published processes (70% of each outcome right, and temperatures within 50 K, better than guessing their median and 75% in order). So did an earlier version, whose cases guided its changes. It ran at its own doses, on flat faces, and is fitted to no case, but wasn't built blind to any. Growth counted, self-limited or not, at any temperature that the paper tried, unless one foreign solid stayed favoured. The figures are rev-vdW-DF2's. Its new cases are too few for a pass. Of 6 processes that grew the metal, it grew it in 3, but all of those are just old cases with one more dose. In 6 that grew an oxide or a nitride, it grew no metal, but nothing else either. For 7 precursors, its temperatures of decomposition were a mean 219 K from the published ones (42% of the absolute temperature; +162 K with its sign), or 120 K (23%; +40 K) if their carbon can become graphite, against 85 K for guessing their median. Many of the published ones are only upper bounds, and one is disputed. On the old cases, which are no test of the changes, it grew the metal in 19 of the 24 that did (RPBE in 4, and rev-vdW-DF2 in 2 if every adsorbate crowds every other), and wrongly in 3 of the 11 that didn't. It was off by 78 K (16%; +58 K) in 18 lowest reported temperatures of growth, against 47 K for guessing, and by 267 K (50%; +255 K) in 8 of decomposition, or 126 K (24%; +37 K) with graphite, against 86 K. Temperatures outside 50 to 650 °C count as those ends, and without graphite 9 of the 15 precursors didn't decompose below 650 °C. Most of the processes that grew the metal burn the ligands of Ru, Rh or Ir, and none confirms the model's growth from a chloride, or of a silicide or an aluminide. The model also missed our pass mark on published processes for Co, Cu, Ni, Pt, W and four nitrides, with no silicide or aluminide among them. They were listed beforehand, but the model was then changed after runs on closely related cycles, and a few weren't calculated. In rev-vdW-DF2 it grew the metal in 13 of 15 that did (7 if every adsorbate crowds every other, and 4 in RPBE), though two of those were only a Cu precursor's own decomposition. The count stayed at 13 until more of nitrogen's steps were added, which made it 14, but that came after these results had been seen, so the gain is no test. It grew the metal in just 2 of 12 more that had been set aside as poorer tests. It grew a conducting nitride in 2 of 10 that did, and only from 450 °C. Of 28 that gave an oxide, another nitride or nothing, it wrongly grew the conductor in 11 (4 with that crowding), and nothing in 14. With O₂ or O₃ as the only co-reactant, all 12 processes of Co, Cu, Ni and W really gave oxides, but it gave the metal in 7. It was off by a mean 122 K (23% of the absolute temperature; +89 K with its sign) in 11 lowest reported temperatures of growth, most of all on the nitrides, against 79 K for guessing their median. In 11 temperatures of decomposition, many only bounds and none on Cu or Ni, it was off by 264 K (51%; +264 K), or 135 K (26%; +84 K) with graphite, against 66 K. Those figures count as 650 °C the 2 that didn't grow below that, and the 7 that didn't decompose (1 with graphite)."], "members": [{"member": "Zr(CH3)2Cp2", "note": "No temperature can be given in RPBE. The precursor's carbon has no sink in the model's main runs, so any that stays shuts the face, and limits the growth by assumption. A lack of deposition by the precursor alone, or a window's upper end, is therefore no sign that it's stable. In the other limit, if its carbon can also become graphite with no barrier, which may be too easy, the precursor alone first goes on depositing at 500 °C in rev-vdW-DF2. Only bare C atoms and chains become graphite, so any other fragments can jam the face, and delay that by over 100 K.", "rev-vdW-DF2": 773.0, "r²SCAN+rVV10": 798.0, "optB88-vdW": 748.0}, {"member": "Zr(CH3O)(MeCp)2(CH3)", "note": "No temperature can be given in RPBE. With shared crowding, 798 K. The precursor's carbon has no sink in the model's main runs, so any that stays shuts the face, and limits the growth by assumption. A lack of deposition by the precursor alone, or a window's upper end, is therefore no sign that it's stable. In the other limit, if its carbon can also become graphite with no barrier, which may be too easy, the precursor alone first goes on depositing at 500 °C in rev-vdW-DF2. Only bare C atoms and chains become graphite, so any other fragments can jam the face, and delay that by over 100 K.", "rev-vdW-DF2": 773.0, "r²SCAN+rVV10": 848.0, "optB88-vdW": 798.0}, {"member": "Zr(N(CH3)2)3Cp", "note": "No temperature can be given in rev-vdW-DF2 and RPBE. The precursor's carbon has no sink in the model's main runs, so any that stays shuts the face, and limits the growth by assumption. A lack of deposition by the precursor alone, or a window's upper end, is therefore no sign that it's stable. In the other limit, if its carbon can also become graphite with no barrier, which may be too easy, the precursor alone still stops up to 650 °C in rev-vdW-DF2. Other residues, or fragments that don't reach bare C, can still shut the face, so that is no sign of stability either.", "r²SCAN+rVV10": 823.0, "optB88-vdW": 748.0}, {"member": "Zr(N(CH3)2)4", "note": "No temperature can be given in RPBE. With shared crowding, 748 K. Any metal from the precursor by itself grows at this compound face's rates, though it would soon cover the face, so such growth may be false. The precursor's carbon has no sink in the model's main runs, so any that stays shuts the face, and limits the growth by assumption. A lack of deposition by the precursor alone, or a window's upper end, is therefore no sign that it's stable. In the other limit, if its carbon can also become graphite with no barrier, which may be too easy, the precursor alone first goes on depositing at 225 °C in rev-vdW-DF2. Only bare C atoms and chains become graphite, so any other fragments can jam the face, and delay that by over 100 K. Near or below the simulated amounts of N*, DFT's layers rebuild the face or react, so their saturation is unsure, and a real face may go on reacting.", "rev-vdW-DF2": 498.0, "r²SCAN+rVV10": 548.0, "optB88-vdW": 498.0}, {"member": "ZrCp2Cl2", "note": "No temperature can be given in RPBE. The precursor's carbon has no sink in the model's main runs, so any that stays shuts the face, and limits the growth by assumption. A lack of deposition by the precursor alone, or a window's upper end, is therefore no sign that it's stable. In the other limit, if its carbon can also become graphite with no barrier, which may be too easy, the precursor alone first goes on depositing at 400 °C in rev-vdW-DF2. Only bare C atoms and chains become graphite, so any other fragments can jam the face, and delay that by over 100 K.", "rev-vdW-DF2": 673.0, "r²SCAN+rVV10": 723.0, "optB88-vdW": 673.0}, {"member": "ZrCpCl3", "note": "No temperature can be given in RPBE. With shared crowding, 748 K. The precursor's carbon has no sink in the model's main runs, so any that stays shuts the face, and limits the growth by assumption. A lack of deposition by the precursor alone, or a window's upper end, is therefore no sign that it's stable. In the other limit, if its carbon can also become graphite with no barrier, which may be too easy, the precursor alone first goes on depositing at 450 °C in rev-vdW-DF2. Only bare C atoms and chains become graphite, so any other fragments can jam the face, and delay that by over 100 K.", "rev-vdW-DF2": 723.0, "r²SCAN+rVV10": 773.0, "optB88-vdW": 698.0}], "agreement": {"margin": 25.0, "all methods": {"on_each_member's_sign": {"agree": 6, "disagree": 0}, "on_each_pair's_order": {"agree": 10, "disagree": 0, "too_close_to_tell": 5}}, "optB88-vdW against r²SCAN+rVV10": {"on_each_member's_sign": {"agree": 6, "disagree": 0}, "on_each_pair's_order": {"agree": 11, "disagree": 0, "too_close_to_tell": 4}, "mean_difference": -58.3, "mean_absolute_difference_as_percent_of_the_mean_size": 7.8, "mean_absolute_difference_in_changes_between_members_as_percent_of_their_mean_size": 11.0}, "rev-vdW-DF2 against r²SCAN+rVV10": {"on_each_member's_sign": {"agree": 5, "disagree": 0}, "on_each_pair's_order": {"agree": 8, "disagree": 0, "too_close_to_tell": 2}, "mean_difference": -50.0, "mean_absolute_difference_as_percent_of_the_mean_size": 6.8, "mean_absolute_difference_in_changes_between_members_as_percent_of_their_mean_size": 14.8}}}, {"quantity": "the width of the film's window of self-limited growth up to 400 °C, in K (25 for each temperature in it)", "methods_and_checks": ["Our own mean-field simulations of thermal ALD on one face of the film, every 25 °C from 50 to 650 °C, with rate constants from plane-wave DFT: rev-vdW-DF2's structures and vibrations, and each functional's single points. Doses are 10 Pa of the precursor for 2 s and 100 Pa of each co-reactant for 10 s. optB88-vdW is close kin to rev-vdW-DF2, and RPBE has no dispersion, which can give a molecule a false barrier to landing. The model has only the film's own surface and buries free carbon only where a quantity says so, so it can miss the decomposition that ends a real window. It assumes that by-products never return, so that an uphill cycle can run, that a dose of Si or B limits itself, and that just one layer of a compound film can react in a cycle, and mixes freely. It also assumes that H and a co-reactant's own species don't crowd the precursor's, though in DFT's layers they do. Many windows rest on that, so a note gives rev-vdW-DF2's value with shared crowding where it differs. Each cycle has its own list of steps, whose choice can change a carbon-bearing precursor's growth hundreds of times, and decide whether there is any. A full layer can jam, since a step's products need their whole size in it, which can give a false lack of growth. Growth can be very sensitive to those sizes: making one residue 7% smaller cut one cycle's a hundredfold, and giving fragments that differ only in H their own sizes, in place of one, moved some onsets by over 200 K, in several functionals alike. Growth counts as the film's where it's near its composition, the precursor doesn't go on depositing with its residues, and no one foreign solid stays favoured, with over one atom a nm² of its foreign elements on the face, through all the doses (in unlimited growth, the precursor's) of the last cycle, or of most of the last ones where they swing. One usually is after some dose, so a real film may be impure. Growth doesn't count as self-limited where a longer dose of the precursor, or of a co-reactant with Al or Zn, was found to raise the deposit steeply, to several layers. All four functionals put every checked deposition from a halide, a carbonyl or RuO4 too far uphill, by about half of its enthalpy's mean size, so a lack of growth, or etching, may be false even where they agree. This model missed our pass mark against published processes (70% of each outcome right, and temperatures within 50 K, better than guessing their median and 75% in order). So did an earlier version, whose cases guided its changes. It ran at its own doses, on flat faces, and is fitted to no case, but wasn't built blind to any. Growth counted, self-limited or not, at any temperature that the paper tried, unless one foreign solid stayed favoured. The figures are rev-vdW-DF2's. Its new cases are too few for a pass. Of 6 processes that grew the metal, it grew it in 3, but all of those are just old cases with one more dose. In 6 that grew an oxide or a nitride, it grew no metal, but nothing else either. For 7 precursors, its temperatures of decomposition were a mean 219 K from the published ones (42% of the absolute temperature; +162 K with its sign), or 120 K (23%; +40 K) if their carbon can become graphite, against 85 K for guessing their median. Many of the published ones are only upper bounds, and one is disputed. On the old cases, which are no test of the changes, it grew the metal in 19 of the 24 that did (RPBE in 4, and rev-vdW-DF2 in 2 if every adsorbate crowds every other), and wrongly in 3 of the 11 that didn't. It was off by 78 K (16%; +58 K) in 18 lowest reported temperatures of growth, against 47 K for guessing, and by 267 K (50%; +255 K) in 8 of decomposition, or 126 K (24%; +37 K) with graphite, against 86 K. Temperatures outside 50 to 650 °C count as those ends, and without graphite 9 of the 15 precursors didn't decompose below 650 °C. Most of the processes that grew the metal burn the ligands of Ru, Rh or Ir, and none confirms the model's growth from a chloride, or of a silicide or an aluminide. The model also missed our pass mark on published processes for Co, Cu, Ni, Pt, W and four nitrides, with no silicide or aluminide among them. They were listed beforehand, but the model was then changed after runs on closely related cycles, and a few weren't calculated. In rev-vdW-DF2 it grew the metal in 13 of 15 that did (7 if every adsorbate crowds every other, and 4 in RPBE), though two of those were only a Cu precursor's own decomposition. The count stayed at 13 until more of nitrogen's steps were added, which made it 14, but that came after these results had been seen, so the gain is no test. It grew the metal in just 2 of 12 more that had been set aside as poorer tests. It grew a conducting nitride in 2 of 10 that did, and only from 450 °C. Of 28 that gave an oxide, another nitride or nothing, it wrongly grew the conductor in 11 (4 with that crowding), and nothing in 14. With O₂ or O₃ as the only co-reactant, all 12 processes of Co, Cu, Ni and W really gave oxides, but it gave the metal in 7. It was off by a mean 122 K (23% of the absolute temperature; +89 K with its sign) in 11 lowest reported temperatures of growth, most of all on the nitrides, against 79 K for guessing their median. In 11 temperatures of decomposition, many only bounds and none on Cu or Ni, it was off by 264 K (51%; +264 K), or 135 K (26%; +84 K) with graphite, against 66 K. Those figures count as 650 °C the 2 that didn't grow below that, and the 7 that didn't decompose (1 with graphite)."], "members": [{"member": "Zr(CH3)2Cp2", "note": "The precursor's carbon has no sink in the model's main runs, so any that stays shuts the face, and limits the growth by assumption. A lack of deposition by the precursor alone, or a window's upper end, is therefore no sign that it's stable. In the other limit, if its carbon can also become graphite with no barrier, which may be too easy, the precursor alone first goes on depositing at 500 °C in rev-vdW-DF2. Only bare C atoms and chains become graphite, so any other fragments can jam the face, and delay that by over 100 K. ", "rev-vdW-DF2": 0.0, "r²SCAN+rVV10": 0.0, "optB88-vdW": 0.0, "RPBE": 0.0}, {"member": "Zr(CH3O)(MeCp)2(CH3)", "note": "The precursor's carbon has no sink in the model's main runs, so any that stays shuts the face, and limits the growth by assumption. A lack of deposition by the precursor alone, or a window's upper end, is therefore no sign that it's stable. In the other limit, if its carbon can also become graphite with no barrier, which may be too easy, the precursor alone first goes on depositing at 500 °C in rev-vdW-DF2. Only bare C atoms and chains become graphite, so any other fragments can jam the face, and delay that by over 100 K. ", "rev-vdW-DF2": 0.0, "r²SCAN+rVV10": 0.0, "optB88-vdW": 0.0, "RPBE": 0.0}, {"member": "Zr(N(CH3)2)3Cp", "note": "The precursor's carbon has no sink in the model's main runs, so any that stays shuts the face, and limits the growth by assumption. A lack of deposition by the precursor alone, or a window's upper end, is therefore no sign that it's stable. In the other limit, if its carbon can also become graphite with no barrier, which may be too easy, the precursor alone still stops up to 650 °C in rev-vdW-DF2. Other residues, or fragments that don't reach bare C, can still shut the face, so that is no sign of stability either.", "rev-vdW-DF2": 0.0, "r²SCAN+rVV10": 0.0, "optB88-vdW": 0.0, "RPBE": 0.0}, {"member": "Zr(N(CH3)2)4", "note": "Any metal from the precursor by itself grows at this compound face's rates, though it would soon cover the face, so such growth may be false. The precursor's carbon has no sink in the model's main runs, so any that stays shuts the face, and limits the growth by assumption. A lack of deposition by the precursor alone, or a window's upper end, is therefore no sign that it's stable. In the other limit, if its carbon can also become graphite with no barrier, which may be too easy, the precursor alone first goes on depositing at 225 °C in rev-vdW-DF2. Only bare C atoms and chains become graphite, so any other fragments can jam the face, and delay that by over 100 K. Growth counts as self-limited at 325 to 350 and 450 °C in rev-vdW-DF2; 400 to 450 and 525 to 575 °C in r²SCAN+rVV10; 475 to 500 °C in optB88-vdW, though it's unlimited at a lower temperature. Only thresholds tell the two apart, so it may still rise in step with the dose. Near or below the simulated amounts of N*, DFT's layers rebuild the face or react, so their saturation is unsure, and a real face may go on reacting.", "rev-vdW-DF2": 0.0, "r²SCAN+rVV10": 0.0, "optB88-vdW": 0.0, "RPBE": 0.0}, {"member": "ZrBr4", "rev-vdW-DF2": 0.0, "r²SCAN+rVV10": 0.0, "optB88-vdW": 0.0, "RPBE": 0.0}, {"member": "ZrCl4", "rev-vdW-DF2": 0.0, "r²SCAN+rVV10": 0.0, "optB88-vdW": 0.0, "RPBE": 0.0}, {"member": "ZrCp2Cl2", "note": "The precursor's carbon has no sink in the model's main runs, so any that stays shuts the face, and limits the growth by assumption. A lack of deposition by the precursor alone, or a window's upper end, is therefore no sign that it's stable. In the other limit, if its carbon can also become graphite with no barrier, which may be too easy, the precursor alone first goes on depositing at 400 °C in rev-vdW-DF2. Only bare C atoms and chains become graphite, so any other fragments can jam the face, and delay that by over 100 K.", "rev-vdW-DF2": 0.0, "r²SCAN+rVV10": 0.0, "optB88-vdW": 0.0, "RPBE": 0.0}, {"member": "ZrCpCl3", "note": "The precursor's carbon has no sink in the model's main runs, so any that stays shuts the face, and limits the growth by assumption. A lack of deposition by the precursor alone, or a window's upper end, is therefore no sign that it's stable. In the other limit, if its carbon can also become graphite with no barrier, which may be too easy, the precursor alone first goes on depositing at 450 °C in rev-vdW-DF2. Only bare C atoms and chains become graphite, so any other fragments can jam the face, and delay that by over 100 K. ", "rev-vdW-DF2": 0.0, "r²SCAN+rVV10": 0.0, "optB88-vdW": 0.0, "RPBE": 0.0}, {"member": "ZrF4", "note": "In rev-vdW-DF2 ZrF4's dose is over 10,000 times its vapour pressure at 50 to 225 °C, so it would probably just condense there. The model doesn't let it, so any growth there may be false.", "rev-vdW-DF2": 0.0, "r²SCAN+rVV10": 0.0, "optB88-vdW": 0.0, "RPBE": 0.0}, {"member": "ZrI4", "rev-vdW-DF2": 0.0, "r²SCAN+rVV10": 0.0, "optB88-vdW": 0.0, "RPBE": 0.0}], "agreement": {"margin": 25.0, "all methods but RPBE": {"on_each_member's_sign": {"agree": 0, "disagree": 0, "too_close_to_tell": 10}, "on_each_pair's_order": {"agree": 0, "disagree": 0, "too_close_to_tell": 45}}, "all methods": {"on_each_member's_sign": {"agree": 0, "disagree": 0, "too_close_to_tell": 10}, "on_each_pair's_order": {"agree": 0, "disagree": 0, "too_close_to_tell": 45}}, "r²SCAN+rVV10 against rev-vdW-DF2": {"on_each_member's_sign": {"agree": 0, "disagree": 0, "too_close_to_tell": 10}, "on_each_pair's_order": {"agree": 0, "disagree": 0, "too_close_to_tell": 45}, "mean_difference": 0.0, "mean_absolute_difference_as_percent_of_the_mean_size": null, "mean_absolute_difference_in_changes_between_members_as_percent_of_their_mean_size": null}, "optB88-vdW against rev-vdW-DF2": {"on_each_member's_sign": {"agree": 0, "disagree": 0, "too_close_to_tell": 10}, "on_each_pair's_order": {"agree": 0, "disagree": 0, "too_close_to_tell": 45}, "mean_difference": 0.0, "mean_absolute_difference_as_percent_of_the_mean_size": null, "mean_absolute_difference_in_changes_between_members_as_percent_of_their_mean_size": null}, "RPBE against rev-vdW-DF2": {"on_each_member's_sign": {"agree": 0, "disagree": 0, "too_close_to_tell": 10}, "on_each_pair's_order": {"agree": 0, "disagree": 0, "too_close_to_tell": 45}, "mean_difference": 0.0, "mean_absolute_difference_as_percent_of_the_mean_size": null, "mean_absolute_difference_in_changes_between_members_as_percent_of_their_mean_size": null}}}]}